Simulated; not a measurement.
{"formula": "Ca4P6N12S", "space_group": "I-43m", "property": "Bader charges", "method": {"name": "r²SCAN, with Bader's analysis of the density", "program": "our DFT code", "known_error": "In our tests on over 100 crystals, our DFT code's and VASP's mean charges of an element differed by 0.01 e in the median, and by about 0.3 e at most, in perchlorates, where our DFT code's match a calculation with all the electrons."}, "notes": ["A Bader charge is not an oxidation state: in a salt it's usually smaller, and in an alloy it also counts how the atoms share the space.", "Our own script averages the atoms' charges, and gives any maximum of the density on a bond between two like atoms of a non-metal or metalloid to those atoms.", "The remaining notes are on the crystal's structure and ground state.", "The gap in r²SCAN is typically 20 to 30% too narrow, by our tests."], "values": {"mean_charges_e": {"Ca": 1.56, "P": 3.68, "N": -2.24, "S": -1.51}, "mean_basin_volumes_Å3": {"Ca": 13.3, "P": 3.4, "N": 17.3, "S": 44.2}}, "structure": {"cell": {"a": 8.662}, "sites": [["Ca", "8c", 0.1802, 0.1802, 0.1802], ["P", "12d", 0.25, 0.5, 0], ["N", "24g", 0.1503, 0.1503, 0.4497], ["S", "2a", 0, 0, 0]], "relaxed_in": "r²SCAN", "starting_structure": "a guess, made by putting other elements into another crystal's structure, and relaxing or resizing it with learned potentials"}, "ground_state": {"method": "r²SCAN", "program": "our DFT code", "energy_above_hull_meV_per_atom": 1, "magnetic_order": "none"}, "run_times": {"this_property": ["Our DFT code, r²SCAN single point with Bader charges (23 atoms, 5×5×5 k-mesh): 48 s on 4 vCPUs (AMD EPYC)."]}}